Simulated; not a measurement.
{"material": "Fm-3m TiC(100) on P-3m1 Ge₂Sb₂Te₅(0001)", "family": "metals on semiconductors and insulators", "design": {"substrate": "Ge2Sb2Te5", "film": "TiC", "fit": 1}, "method": "One abrupt interface between two stoichiometric slabs in vacuum, at 0 K, with the film strained to the substrate. Indices are on the axes of each space group's standard setting. Each crystal was relaxed beforehand in r²SCAN+rVV10 in VASP. The learned potential PET-MAD ranked its faces and endings, and with D3 chose the arrangement, and but for magnetic metals and some other magnets set the film's thinning and inner displacements and each slab's far face, which DFT holds as they are. r²SCAN+rVV10 in our DFT code (PAW, 480 eV, dipole correction) relaxed up to 6 Å on each side of the interface, and the same atoms of each slab alone, for up to three pairs of endings. The values are those of the pair with the highest work of separation less the cost of its two cuts, which is the potential's less what the bare slabs gain in DFT. Band edges are those of the unstrained bulk crystals in HSE06, plus any spin–orbit shift from r²SCAN in VASP, lined up by the atoms' potentials in each slab's middle, and followed to the interface along any field there.", "check_against_measurements": {"summary": "The barriers were compared with published measurements on 249 pairs, whatever face was measured and with a pair's two barriers related by its measured gap, and were 0.45 eV off for electrons and 0.53 for holes (root mean square), with the largest misses on wide gaps. Their differences between two substrates under one metal beat predicting none, though for electrons only narrowly without the gaps of over 5 eV, but those between two metals on one substrate didn't: they were 0.44 eV off against 0.38, though 70% of those measured at 0.2 eV or more had the right sign. The works were compared with those of 62 pairs, mostly from liquid drops on ceramics or glass and then raised by 28% (the median by which the solid metals' calculated surface energies exceed their liquids' measured surface tensions), and were 0.76 J/m² too high on average, most of all on nitrides, SiC and diamond, and their differences were worse than predicting none (1.04 against 0.54 J/m²). The dipole is unchecked. Where two metals' barriers were calculated to differ by 0.65 eV or more, the measured difference was typically a third of that, so a ranking of metals is the calculation's, and may not hold in real contacts. The 25 electron barriers that were calculated at 0.6 eV or less, with 1.5 eV or more for holes, were 0.5 eV too low on average. About a fifth of the library was added after this comparison: most of its magnets, ordered alloys and semimetals, every crystal of over 24 atoms, and those with Pr, Nd or a noble gas. Eleven electron barriers with those metals, seven of them Cr's, were then 0.77 eV off, or 0.43 without Cr on BN, which was 2.2 eV too low. Three more were stopped unfinished.", "properties": {"electron barrier": {"bar": "missed, with an error in a change of substrate of 0.63 eV, against a bar of 0.40 and 1.31 for predicting no change", "least_change_taken_as_resolved": "0.65 eV"}, "hole barrier": {"bar": "missed, with an error in a change of substrate of 0.80 eV, against a bar of 0.40 and 1.71 for predicting no change", "least_change_taken_as_resolved": "0.8 eV"}}, "failed": {"a barrier's change between two metals on one substrate": "an error of 0.44 eV, against a bar of 0.40 and 0.38 for predicting no change", "work of separation": "an error in a change of 1.04 J/m², against a bar of 0.45 and 0.54 for predicting no change"}}, "warnings": ["Spin–orbit coupling may close or invert Ge₂Sb₂Te₅'s gap, which these edges don't allow for, so they may be out by a few tenths of an eV.", "Ge₂Sb₂Te₅ is a small ordered cell, which stands for a crystal whose mixed atoms are usually disordered. Its gap and band edges may differ from a random one's by a few tenths of an eV.", "Nothing tests how far the two crystals would react in time, or whether this interface could be grown. Other faces, endings or oxygen contents can give very different values."], "caution": "Some of these results are doubtful; see the notes after them.", "substrate": {"formula": "Ge2Sb2Te5", "space_group": "P-3m1", "lattice_lengths_A": [4.243, 4.243, 17.33], "face": "(0001)", "cells_in_the_ending": 1, "outer_planes_before_relaxing": "Te, Sb at 1.7 Å", "on_the_relaxed_bare_face": "each element's outermost atom lies at a depth of 0.0 Å for Te, 1.7 Å for Sb and 5.4 Å for Ge", "hse06_gap_eV": 0.33, "r2scan_rvv10_gap_without_spin_orbit_coupling_eV": 0.37, "spin_orbit_coupling_included": true, "bare_ionisation_energy_eV": 4.65, "bare_electron_affinity_eV": 4.32}, "film": {"formula": "TiC", "space_group": "Fm-3m", "lattice_lengths_A": [4.326, 4.326, 4.326], "face": "(100)", "cells_in_the_ending": 1, "outer_planes_before_relaxing": "TiC, TiC at 2.2 Å", "on_the_relaxed_bare_face": "each element's outermost atom lies at a depth of 0.0 Å for C and 0.1 Å for Ti", "note": "The lattice lengths are the unstrained crystal's, and the bare levels the strained film's.", "bare_work_function_eV": 4.61}, "fit": "5 cells of TiC(100) on 3 of Ge₂Sb₂Te₅(0001), with [001] along [11-20], in 46.8 Å² and 114 atoms; the film is strained by +1.9% and −1.9% in the plane and +0.2% along its normal", "values": {"electron_barrier_eV": 0.16, "hole_barrier_eV": 0.17, "work_of_separation_J_per_m2": 0.45, "shortest_distance_across_A": 3.01, "interface_dipole_eV": 0.13}, "standard_errors": {}, "definitions": {"electron_barrier_eV": "The substrate's conduction edge less the Fermi level.", "hole_barrier_eV": "The Fermi level less the substrate's valence edge.", "work_of_separation_J_per_m2": "The energy to part the interface into two relaxed slabs, with the film still strained.", "shortest_distance_across_A": "The shortest distance between an atom of the substrate and one of the film.", "interface_dipole_eV": "How far joining raises the film's levels against the substrate's, from where a common vacuum level puts them."}, "search": ["the learned potential PET-MAD, with D3's dispersion, relaxed 32 placings, and has a work of separation of 0.62 J/m² for this one", "Ge₂Sb₂Te₅ ends, before relaxing and in one cell of its face, in Te, Sb at 1.7 Å", "TiC ends, before relaxing and in one cell of its face, in TiC, TiC at 2.2 Å"], "other_endings": [], "bonding": "shortest distance across 3.01 Å (C–Te, the film's atom first); contacts within 1.17 times their covalent radii and 0.7 Å of both atoms' shortest: Ti–Te 4.3 per nm² at 3.08–3.11 Å", "structure": {"cell_A": [[4.243, 0.0, 0.0], [-2.122, 11.024, 0.0], [0.0, 0.0, 60.48]], "symbols": "Te Sb Te Ge Te Ge Te Sb Te Te Sb Te Ge Te Ge Te Sb Te Te Sb Te Ge Te Ge Te Sb Te Te Sb Te Ge Te Ge Te Sb Te Te Sb Te Ge Te Ge Te Sb Te Te Sb Te Ge Te Ge Te Sb Te Ti C Ti C Ti C Ti C Ti C Ti C Ti C Ti C Ti C Ti C Ti C Ti C Ti C Ti C Ti C Ti C Ti C Ti C Ti C Ti C Ti C Ti C Ti C Ti C Ti C Ti C Ti C Ti C Ti C Ti C", "substrate_atoms": 54, "positions_from_the_learned_potential_A": [[2.12, 1.23, 7.68], [0.01, 0.0, 9.39], [0.0, 2.45, 11.41], [2.12, 1.22, 13.06], [0.0, 0.0, 14.78], [0.0, 2.45, 16.5], [2.12, 1.22, 18.16], [0.0, 0.0, 20.19], [0.0, 2.45, 21.89], [2.12, 1.22, 25.0], [0.0, 0.0, 26.71], [0.0, 2.45, 28.74], [2.12, 1.22, 30.4], [0.0, 0.0, 32.11], [0.0, 2.45, 33.83], [2.12, 1.35, 35.53], [-0.0, 0.01, 37.46], [-0.0, 2.37, 39.15], [0.0, 4.9, 7.68], [2.13, 3.68, 9.39], [2.12, 6.13, 11.41], [0.0, 4.9, 13.06], [2.12, 3.67, 14.78], [2.12, 6.12, 16.5], [0.0, 4.9, 18.16], [2.12, 3.67, 20.19], [2.12, 6.12, 21.89], [0.0, 4.9, 25.0], [2.12, 3.67, 26.71], [2.12, 6.12, 28.74], [0.0, 4.9, 30.4], [2.12, 3.67, 32.11], [2.12, 6.12, 33.83], [-0.0, 4.89, 35.5], [2.11, 3.69, 37.51], [2.12, 6.18, 39.81], [2.12, 8.58, 7.68], [0.01, 7.35, 9.39], [0.0, 9.8, 11.41], [2.12, 8.57, 13.06], [0.0, 7.35, 14.78], [0.0, 9.8, 16.5], [2.12, 8.57, 18.16], [0.0, 7.35, 20.19], [0.0, 9.8, 21.89], [2.12, 8.57, 25.0], [0.0, 7.35, 26.71], [0.0, 9.8, 28.74], [2.12, 8.57, 30.4], [0.0, 7.35, 32.11], [0.0, 9.8, 33.83], [2.11, 8.44, 35.65], [0.0, 7.27, 37.54], [-0.0, 9.86, 39.13], [2.13, 10.55, 52.7], [0.0, 10.55, 52.8], [0.0, 10.55, 50.61], [2.12, 10.55, 50.62], [2.13, 10.55, 48.46], [0.0, 10.55, 48.47], [0.0, 10.56, 46.3], [2.12, 10.55, 46.3], [2.12, 10.57, 44.15], [0.0, 10.56, 44.13], [0.0, 10.56, 42.02], [2.12, 10.56, 41.97], [0.0, 3.94, 52.7], [2.13, 3.94, 52.8], [2.12, 3.94, 50.61], [0.0, 3.94, 50.62], [0.0, 3.94, 48.46], [2.13, 3.94, 48.47], [2.13, 3.94, 46.3], [0.0, 3.94, 46.3], [0.0, 3.93, 44.15], [2.12, 3.94, 44.13], [2.12, 3.89, 42.07], [0.0, 3.95, 42.0], [2.13, 1.73, 52.7], [0.0, 1.73, 52.8], [0.0, 1.73, 50.61], [2.12, 1.73, 50.62], [2.13, 1.73, 48.46], [0.0, 1.73, 48.47], [0.0, 1.73, 46.3], [2.12, 1.73, 46.3], [2.12, 1.72, 44.15], [0.0, 1.73, 44.13], [0.0, 1.73, 42.03], [2.12, 1.73, 41.97], [0.0, 8.35, 52.7], [2.13, 8.35, 52.8], [2.12, 8.35, 50.61], [0.0, 8.35, 50.62], [0.0, 8.35, 48.46], [2.13, 8.35, 48.47], [2.13, 8.35, 46.3], [0.0, 8.35, 46.3], [0.0, 8.36, 44.15], [2.12, 8.35, 44.13], [2.12, 8.4, 42.07], [0.0, 8.34, 42.01], [2.13, 6.14, 52.7], [0.0, 6.14, 52.8], [0.0, 6.14, 50.61], [2.12, 6.14, 50.62], [2.13, 6.14, 48.46], [0.0, 6.14, 48.47], [0.0, 6.14, 46.31], [2.12, 6.14, 46.29], [2.12, 6.15, 44.17], [0.0, 6.14, 44.13], [0.0, 6.14, 42.06], [2.13, 6.14, 42.02]], "relaxed_positions_A": [[2.12, 1.23, 7.68], [0.01, 0.0, 9.39], [0.0, 2.45, 11.41], [2.12, 1.22, 13.06], [0.0, 0.0, 14.78], [0.0, 2.45, 16.5], [2.12, 1.22, 18.16], [0.0, 0.0, 20.19], [0.0, 2.45, 21.89], [2.12, 1.22, 25.0], [0.0, 0.0, 26.71], [0.0, 2.45, 28.74], [2.12, 1.22, 30.4], [0.0, 0.0, 32.11], [0.0, 2.45, 33.83], [2.12, 1.23, 35.46], [-0.0, 0.02, 37.5], [0.0, 2.39, 39.21], [0.0, 4.9, 7.68], [2.13, 3.68, 9.39], [2.12, 6.13, 11.41], [0.0, 4.9, 13.06], [2.12, 3.67, 14.78], [2.12, 6.12, 16.5], [0.0, 4.9, 18.16], [2.12, 3.67, 20.19], [2.12, 6.12, 21.89], [0.0, 4.9, 25.0], [2.12, 3.67, 26.71], [2.12, 6.12, 28.74], [0.0, 4.9, 30.4], [2.12, 3.67, 32.11], [2.12, 6.12, 33.83], [0.0, 4.89, 35.53], [2.12, 3.67, 37.51], [2.13, 6.12, 39.2], [2.12, 8.58, 7.68], [0.01, 7.35, 9.39], [0.0, 9.8, 11.41], [2.12, 8.57, 13.06], [0.0, 7.35, 14.78], [0.0, 9.8, 16.5], [2.12, 8.57, 18.16], [0.0, 7.35, 20.19], [0.0, 9.8, 21.89], [2.12, 8.57, 25.0], [0.0, 7.35, 26.71], [0.0, 9.8, 28.74], [2.12, 8.57, 30.4], [0.0, 7.35, 32.11], [0.0, 9.8, 33.83], [2.13, 8.55, 35.46], [-0.0, 7.32, 37.43], [0.0, 9.84, 39.19], [2.13, 10.56, 52.9], [0.0, 10.56, 53.0], [0.0, 10.57, 50.81], [2.12, 10.56, 50.83], [2.13, 10.57, 48.67], [0.0, 10.56, 48.68], [0.0, 10.57, 46.51], [2.13, 10.57, 46.5], [2.13, 10.57, 44.35], [0.0, 10.57, 44.33], [0.0, 10.56, 42.22], [2.13, 10.56, 42.16], [0.0, 3.95, 52.9], [2.13, 3.95, 53.0], [2.12, 3.95, 50.81], [0.0, 3.95, 50.83], [0.0, 3.95, 48.67], [2.13, 3.95, 48.68], [2.13, 3.94, 46.52], [0.0, 3.95, 46.5], [0.0, 3.94, 44.37], [2.13, 3.95, 44.34], [2.13, 3.96, 42.28], [0.0, 3.97, 42.19], [2.13, 1.74, 52.9], [0.0, 1.74, 53.0], [0.0, 1.75, 50.81], [2.12, 1.74, 50.83], [2.13, 1.75, 48.67], [0.0, 1.74, 48.68], [0.0, 1.74, 46.51], [2.13, 1.74, 46.5], [2.13, 1.74, 44.35], [0.0, 1.74, 44.33], [0.0, 1.76, 42.23], [2.12, 1.75, 42.16], [0.0, 8.36, 52.9], [2.13, 8.36, 53.0], [2.12, 8.36, 50.81], [0.0, 8.36, 50.83], [0.0, 8.36, 48.67], [2.13, 8.36, 48.68], [2.13, 8.37, 46.52], [0.0, 8.36, 46.5], [0.0, 8.37, 44.37], [2.13, 8.36, 44.34], [2.13, 8.35, 42.28], [0.0, 8.34, 42.19], [2.13, 6.15, 52.9], [0.0, 6.15, 53.0], [0.0, 6.16, 50.81], [2.12, 6.15, 50.83], [2.13, 6.16, 48.67], [0.0, 6.15, 48.68], [0.0, 6.16, 46.52], [2.13, 6.16, 46.51], [2.13, 6.15, 44.39], [0.0, 6.15, 44.35], [0.0, 6.16, 42.29], [2.12, 6.16, 42.22]], "largest_force_eV_per_A": 0.027}, "notes_on_the_results": {"known_limit": "Against measurements of liquid metals on crystals with a gap, this method's works of separation did worse than predicting no change. They are those of ideal, clean faces, and can be many times the measured ones, above all on diamond, SiC and nitrides. "}, "run_times": ["structure search with the learned potential PET-MAD and D3 (114 atoms): 96 s on 16 vCPUs (Intel Xeon).", "r²SCAN+rVV10 potentials and edges of a bulk crystal in our DFT code (9 atoms): 9 s on 16 vCPUs (AMD EPYC).", "HSE06 band edges of a bulk crystal in our DFT code (9 atoms): 17 s on 16 vCPUs (AMD EPYC).", "r²SCAN+rVV10 relaxation of a slab in our DFT code, 3 runs (54 to 114 atoms): 58 to 902 s each on 16 vCPUs (AMD EPYC, Intel Xeon).", "r²SCAN+rVV10 single point of a slab in our DFT code, 3 runs (54 to 114 atoms): 75 to 966 s each on 16 vCPUs (AMD EPYC, Intel Xeon)."]}